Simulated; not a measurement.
{"title": "Diffusion of Al through TiB₂, as an interstitial", "series": ["Al in conducting borides, oxides and phosphides, between the sites", "Guests in TiB₂, between the sites"], "method": "Plane-wave PAW DFT in our DFT code, in a neutral periodic cell of the ideal crystal, of fixed size, at 0 K, with no zero-point energy or spin–orbit coupling. The learned potential PET-OMat-S 1.0 proposed starting structures, and gives none of the values. r²SCAN relaxed them with quicker settings: a 2×2×2 k-mesh, a smearing of 0.2 eV, coarser grids, larger cores for a host's late metals, and plane waves that fade out around 390 eV. r²SCAN's energies are single points at those structures, on a 6×6×5 mesh (interpolated from a coarser one) with that cutoff at 390 eV and a search for lower electronic and magnetic states, and are extrapolated from a smearing of 0.1 eV to none. PBEsol, RPBE and optB86b-vdW gave single points on the coarse mesh, with spin only where r²SCAN has moments and with those structures stretched to each one's own lattice, and take r²SCAN's correction for the mesh. HSE06 did likewise at r²SCAN's lattice, for r²SCAN's lowest form and highest saddle alone, though a hybrid on so coarse a mesh is unreliable in a conductor.", "search": "The potential found 17 forms and tried 64 paths between them. r²SCAN then made 21 relaxations, screened the saddles that could matter by single points, and made 7 climbing-image elastic bands, from bent starts. No saddle's vibrations were calculated. The search lets the guest push out a host atom that stays near, but adds no other defect to the ideal crystal. This is diffusion through the perfect lattice, while in a real film grain boundaries are often much faster.", "definitions": "The migration barrier is the highest saddle of the lowest path found on which the guest can travel without end, over the defect's lowest form. The highest saddle over the guest's own element is the solution energy plus the barrier. The guest comes from face-centred cubic Al. A relaxation volume is by how much the defect would swell the crystal at a fixed shape (which the bulk modulus also assumes), and directions are on the conventional cell's three axes.", "known_errors": "Interstitials' barriers in compounds haven't been checked against measurements. In tests, a final mesh 1.6 times as dense moved 9 barriers by 0.01 eV on average (0.4% of their size, and 0.03 eV at most), and 21 vacancies' formation energies by 0.03 eV on average (1.4% of their size, and 0.13 eV at most). Cells of twice the size moved 14 barriers by 0.09 eV on average (3.0% of their size, and 0.39 eV at most), and 12 vacancies' formation energies by 0.07 eV on average (2.3% of their size, and 0.29 eV at most). VASP in our DFT code's place moved 7 barriers by 0.01 eV on average (0.3% of their size, and 0.02 eV at most), and 4 vacancies' formation energies by 0.01 eV on average (0.3% of their size, and 0.02 eV at most). The search can miss a lower path or form. Of 53 routes that a test searched again, twice as hard and with other potentials, 4 ended with a saddle or a resting form over 0.1 eV lower, and 2 with one that much higher, by up to 23% of the barrier. ", "host": {"name": "TiB₂", "structure": "AlB₂ type", "space_group": "P6/mmm (191)", "r²SCAN lattice constants, Å": [3.025, 3.025, 3.222], "r²SCAN bulk modulus, GPa": 263, "supercell": "192 sites, at least 12.1 Å from their images", "formation energy, eV per atom": {"r²SCAN": -1.12, "PBEsol": -1.13, "RPBE": -1.04, "optB86b-vdW": -1.1}, "r²SCAN mean Bader charges, e": {"Ti": 1.54, "B": -0.77}, "r²SCAN chemical potentials, in eV from the pure elements'": {"Ti-rich": {"Ti": 0.0, "B": -1.68}, "B-rich": {"Ti": -3.36, "B": 0.0}}}, "values": {"migration barrier, eV": {"r²SCAN": 2.43, "PBEsol": 2.29, "RPBE": 2.35, "optB86b-vdW": 2.26, "HSE06": 2.66}, "solution energy, eV": {"r²SCAN": 9.58, "PBEsol": 9.44, "RPBE": 9.17, "optB86b-vdW": 9.25}, "highest saddle over the guest's own element, eV": {"r²SCAN": 12.01, "PBEsol": 11.73, "RPBE": 11.52, "optB86b-vdW": 11.51}, "directions": "That barrier is for travel within the (0 0 1) plane or any equivalent.", "migration barrier in all three dimensions, eV": {"r²SCAN": 2.89, "PBEsol": 2.66, "RPBE": 2.75, "optB86b-vdW": 2.68}, "with the guest never resting on a host atom's site": {"lowest such form over the lowest of all, eV": {"r²SCAN": 2.26, "PBEsol": 2.21, "RPBE": 2.2, "optB86b-vdW": 2.13}, "migration barrier from that form, eV": {"r²SCAN": 0.17, "PBEsol": 0.09, "RPBE": 0.15, "optB86b-vdW": 0.14}}, "agreement": "r²SCAN, PBEsol, RPBE and optB86b-vdW put the migration barrier from 2.26 to 2.43 eV, a spread of 7% of r²SCAN's value."}, "rates": {"about": "Each is log₁₀ of a rate in s⁻¹, as ν exp(−E/kT) with that functional's energy. ν is 3.2 THz, the frequency in a sine-shaped well of the limiting hop's r²SCAN height, length and mass. That leaves out the entropy and the number of equivalent hops, which can add two or more decades, and an error of 0.1 eV is 0.75 decades at 400 °C.", "one interstitial's passages over the highest saddle": {"100 °C": {"r²SCAN": -20.3, "PBEsol": -18.4, "RPBE": -19.3, "optB86b-vdW": -18.1}, "400 °C": {"r²SCAN": -5.7, "PBEsol": -4.6, "RPBE": -5.1, "optB86b-vdW": -4.4}, "800 °C": {"r²SCAN": 1.1, "PBEsol": 1.7, "RPBE": 1.5, "optB86b-vdW": 1.9}}}, "the lowest form, in r²SCAN": {"form": "The guest is on a site of B, 0.03 Å from its centre. An atom of B (2.0 Å from the guest) lies off the sites, 1.69 Å from an atom of B.", "guest's nearest atoms' distances, Å": {"B": [1.94, 1.95, 1.95, 2.04], "Ti": [2.44, 2.46, 2.48, 2.48]}, "guest's Bader charge, e": 1.95, "guest's Bader volume, Å³": 4.6, "guest's moment, μB": 0.0, "relaxation volume, Å³": 20.4, "atoms around the guest (x y z from it, Å)": "B 0.00 1.94 -0.02; B 1.70 -0.96 0.04; B -1.70 -0.96 0.04; B 0.00 1.20 -1.64; Ti 0.00 -1.81 -1.63; Ti 0.00 -1.81 1.68; Ti -1.58 0.91 1.68; Ti 1.58 0.91 1.68; Ti -1.88 0.88 -1.60; Ti 1.88 0.88 -1.60; B 1.54 -2.65 0.03; B -1.54 -2.65 0.03; B 1.57 2.67 0.06; B -1.57 2.67 0.06; B 0.00 0.04 -3.11; B -3.11 0.00 0.08; B 3.11 -0.01 0.08; B 0.00 0.01 3.23; B 0.00 -3.49 0.03"}, "the highest saddle, in r²SCAN": {"on a hop in which": "the guest moves 1.51 Å", "guest's nearest atoms' distances, Å": {"B": [1.95, 1.95, 2.33, 2.33, 2.33, 2.33, 2.48, 2.48], "Ti": [2.1, 2.16, 2.16]}, "guest's Bader charge, e": 1.89, "guest's Bader volume, Å³": 4.5, "guest's moment, μB": 0.0, "relaxation volume, Å³": 18.2, "atoms around the guest (x y z from it, Å)": "B 0.11 -0.07 -1.94; B 0.11 -0.07 1.94; Ti -1.82 1.05 0.00; Ti 1.94 0.95 0.00; Ti 0.15 -2.15 0.00; B 0.09 1.68 -1.62; B -1.41 -0.92 -1.62; B 0.09 1.68 1.62; B -1.41 -0.92 1.62; B 1.62 -0.94 -1.63; B 1.62 -0.94 1.63; B -1.44 2.58 -1.64; B -2.95 -0.05 -1.64; B -1.44 2.58 1.64; B -2.95 -0.05 1.64; Ti 0.09 3.42 0.00; Ti -2.92 -1.79 0.00; B 1.62 2.57 -1.63; B -1.41 -2.69 -1.63; B 1.62 2.57 1.63; B -1.41 -2.69 1.63"}, "path": {"about": "Energies here are r²SCAN's with the quicker settings, over form A, which is the lowest with the final ones. These hops can be repeated without end, and each round advances the guest by 1.51 Å along [1 0 0] on average.", "forms": {"A": {"energy, eV": 0.0, "form": "The guest is on a site of B, 0.03 Å from its centre. An atom of B (2.0 Å from the guest) lies off the sites, 1.69 Å from an atom of B."}, "B": {"energy, eV": 2.28, "form": "The guest lies off the sites, 1.51 Å from the nearest."}}, "hops": [{"from": "B", "to": "B", "in which": "the guest moves 1.51 Å", "top, eV": 2.37}]}, "run_times": ["r²SCAN relaxation of the perfect supercell, in our DFT code (192 atoms): 76 s on 16 vCPUs (AMD EPYC).", "r²SCAN single points at the full cutoff, on the fine mesh with a search for lower electronic states, and on the coarse mesh, in our DFT code, 4 runs (192 to 193 atoms): 800 to 952 s each on 16 vCPUs (AMD EPYC, Intel Xeon).", "single points in PBEsol, RPBE, optB86b-vdW, in our DFT code, 2 runs (192 to 193 atoms): 170 to 914 s each on 8 vCPUs (AMD EPYC).", "relaxations of a reference crystal or molecule in each functional, in our DFT code, 8 runs (2 to 36 atoms): 5 to 49 s each on 8 vCPUs (AMD EPYC).", "a search for forms and paths with the learned potential PET-OMat-S 1.0, which only proposes structures (193 atoms): 3,438 s on 8 vCPUs (AMD EPYC).", "a stretch of the search for the lowest path, which is many r²SCAN relaxations and elastic bands, in our DFT code, 3 runs (193 atoms): 1,723 to 3,584 s each on 16 vCPUs (AMD EPYC).", "r²SCAN single points at the full cutoff, on the fine mesh with a search for lower electronic states, and on the coarse mesh, in our DFT code (193 atoms): 2,277 s on 32 vCPUs (Intel Xeon).", "single points in HSE06, in our DFT code (193 atoms): 47 s on one H200."]}